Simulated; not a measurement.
{"property": "nucleation of a metal on a surface: a small cluster, flat against heaped", "metal": "W", "atoms": 6, "substrate": "bare WC(0001), ending in W", "series": ["W clusters on bare WC(0001), ending in W, by the number of atoms", "Clusters of 6 atoms on bare WC(0001), ending in W, by the metal", "Clusters of 6 W atoms, by the substrate"], "slab": "The slab was cut from the bulk crystal, with 7 atomic layers, and W outermost on both sides. The lowest 3 are held at the bulk's places. Its cell has 84 atoms.", "method": "Plane-wave PAW DFT, with a dipole correction, a 3×3 k-mesh and 0.15 eV of Gaussian smearing, from which the energies are extrapolated to none. r²SCAN+rVV10 (cutoff 450 eV) chose the structures. RPBE (420 eV) and PBEsol (420 eV) relaxed those again wherever they give a value, with no wider search. All are on r²SCAN+rVV10's lattice. In the DFT code each final energy had a search for lower electronic states with collinear spins, which doesn't try every magnetic order. There is no spin–orbit, zero-point or thermal term, and no vibrations were calculated. The free atom is in each method's lowest state, which needn't be the real atom's.", "search": "The learned potentials PET-MAD-S v1.6.0 and PET-OMat-S v1.0.0 (with D3) and a third one relaxed 510 random, grown and altered starts, and any that split or came within 4.3 Å of its periodic image was dropped. r²SCAN+rVV10 at 450 eV on a 2×2 k-mesh shifted off Γ began to relax 20 of their low structures, and went on with 7, of which 3 had the full settings. A potential also chose some of the relaxations' steps, but every structure here ends on DFT's own forces (at most 0.06 eV/Å, or 0.08 in the other relaxed methods).", "definitions": "A cluster is heaped if an atom sits on top of others, or stands over 1.2 Å above one and clearly further from the slab, so an upright one counts. Any other is called flat, and can be tilted, puckered or even three-dimensional. Either may be a saddle. One under which a bond of the slab has parted counts apart, as reacted. Reactions, alloying and defects weren't searched for. But for their difference, the energies are of the lower of flat and heaped, and a positive binding is a gain.", "known_errors": "This method missed our own marks against measurements. In r²SCAN+rVV10, dimers' binding on metals had a median error of 47% (0.09 eV; always guessing the measured median gives 34%), too strong in 6 of 14, with the right sign in 10 of 11 changes over 0.1 eV. Lone atoms' binding, nearly all on metals, had a median error of 26% (0.53 eV; always guessing the measured median gives 15%), too strong in 21 of 26, with the right sign in 48 of 62 changes over 0.1 eV. Whether the flat cluster of six is the lower gave the observed wetting in 50 of 59 pairs, and wrongly said 'wets' in 9 and 'does not wet' in 0, while guessing that metals alone are wetted gets 50. No nitride, silica or passivated face was among these. A search of twice the effort from another seed, on 25 random pairs of this sort, ended over 0.1 eV lower for 8 of 129 structures and as much higher for 1 (by at most 1.2 eV, or 11% of that one's binding against free atoms). It found 6 forms that the first hadn't, and missed 3. With a denser mesh (and a metal one layer thicker) or a wider sheet, the binding per atom of 12 clusters of four against free atoms moved by at most 0.09 eV (2%). Heaped less flat moved by at most 0.11 eV (10% of its mean size), but for one case whose new search missed the lowest heap, by 2.0 eV.", "doubts": ["Some of these results are doubtful; see the notes after them."], "energies_eV": {"heaped less flat, for the whole cluster (positive if flat is lower)": {"r²SCAN+rVV10": 1.12, "RPBE": 0.95, "PBEsol": 1.1}, "binding per atom, against lone adatoms": {"r²SCAN+rVV10": 0.75, "RPBE": 0.68, "PBEsol": 0.8}, "binding of the last atom, against a lone adatom": {"r²SCAN+rVV10": 1.14, "RPBE": 1.09, "PBEsol": 1.16}, "energy per atom over the bulk metal": {"r²SCAN+rVV10": 1.47, "RPBE": 1.32, "PBEsol": 1.41}, "binding per atom, against free atoms": {"r²SCAN+rVV10": 6.88, "RPBE": 6.34, "PBEsol": 7.74}, "binding against two clusters, of 4 and 2 atoms": {"r²SCAN+rVV10": 1.27, "RPBE": 1.11, "PBEsol": 1.34}, "binding against two clusters, of 3 and 3 atoms": {"r²SCAN+rVV10": 2.2, "RPBE": 2.01, "PBEsol": 2.17}}, "agreement_on_the_sign": {"heaped less flat, for the whole cluster (positive if flat is lower)": "all 3 methods agree", "binding per atom, against lone adatoms": "all 3 methods agree"}, "structures_in_r²SCAN+rVV10": {"surface_cell_ang": [[10.07, 0.0], [-5.04, 8.72]], "flat": {"shape": "planar", "raised_atoms": 0, "distances_between_neighbours_ang": [2.44, 2.47, 2.48, 2.61, 2.67, 2.74, 2.74, 3.03, 3.11], "each_atom's_nearest_in_the_slab_ang": ["W 2.49, W 2.85", "W 2.62, W 2.68", "W 2.61, W 2.66", "W 2.55, W 2.63", "W 2.58, W 2.64, W 2.94", "W 2.50, W 2.68"], "heights_over_the_clean_slab's_highest_atom_but_H_ang": [2.18, 2.19, 2.17, 2.13, 2.17, 2.14], "largest_move_of_a_slab_atom_but_H_ang": 0.09, "bader_charge_e": -0.87, "atoms'_Hirshfeld_moments_muB": [-0.1, 0.1, 0.0, 0.2, 0.0, -0.1], "moment_of_the_cell_muB": 0.1, "work_function_eV": 3.85, "binding_within_the_cluster_lifted_off_and_frozen_eV": 18.85, "binding_of_that_frozen_cluster_to_the_slab_eV": 22.44, "distance_to_its_periodic_image_ang": 4.9, "atoms_from_its_middle_ang": ["W 2.40 -1.45 0.02", "W -0.32 -1.74 0.03", "W 0.14 0.70 0.01", "W -2.66 -0.46 -0.03", "W -2.30 1.95 0.01", "W 2.74 1.00 -0.03"], "nearest_slab_atoms_ang": ["W 1.17 -1.26 -2.14", "W 3.74 0.08 -2.13", "W -1.35 0.17 -2.13", "W -1.30 3.02 -2.11", "W 1.25 1.64 -2.16", "W -1.37 -2.81 -2.13", "W -3.87 -1.40 -2.18", "W -3.85 1.55 -2.09", "W 3.72 -2.78 -2.13", "W 3.73 3.04 -2.15"]}, "heaped": {"shape": "three-dimensional", "raised_atoms": 1, "distances_between_neighbours_ang": [2.49, 2.5, 2.51, 2.56, 2.58, 2.64, 2.75, 2.82, 2.84, 2.86], "each_atom's_nearest_in_the_slab_ang": ["W 2.55, W 2.60, W 2.80", "W 2.49, W 2.62", "W 2.64, W 2.71", "W 2.56, W 2.62", "W 2.65, W 2.66, W 2.92", "W 3.33"], "heights_over_the_clean_slab's_highest_atom_but_H_ang": [2.05, 2.03, 2.22, 2.13, 2.2, 3.28], "largest_move_of_a_slab_atom_but_H_ang": 0.12, "bader_charge_e": -0.6, "atoms'_Hirshfeld_moments_muB": [0.1, 0.1, 0.0, 0.1, 0.0, 0.8], "moment_of_the_cell_muB": 1.4, "work_function_eV": 4.11, "binding_within_the_cluster_lifted_off_and_frozen_eV": 19.39, "binding_of_that_frozen_cluster_to_the_slab_eV": 20.78, "distance_to_its_periodic_image_ang": 5.7, "atoms_from_its_middle_ang": ["W 0.94 -2.25 -0.27", "W 2.28 0.25 -0.29", "W 0.32 2.27 -0.10", "W -1.94 1.23 -0.19", "W -1.77 -1.35 -0.12", "W 0.15 -0.15 0.96"], "nearest_slab_atoms_ang": ["W 1.87 -1.10 -2.34", "W -0.67 0.34 -2.23", "W -0.70 -2.51 -2.27", "W -3.27 1.88 -2.35", "W 1.85 1.87 -2.29", "W -0.74 3.33 -2.27", "W -3.26 -1.01 -2.28", "W 1.80 -3.98 -2.30", "W 4.35 0.42 -2.29"]}}, "lone_adatom": {"binding_against_the_free_atom_eV": {"r²SCAN+rVV10": 6.13, "RPBE": 5.65, "PBEsol": 6.94}, "in_r²SCAN+rVV10": {"each_atom's_nearest_in_the_slab_ang": ["W 2.52, W 2.52, W 2.52"], "heights_over_the_clean_slab's_highest_atom_but_H_ang": [1.89], "largest_move_of_a_slab_atom_but_H_ang": 0.04, "bader_charge_e": -0.18, "atoms'_Hirshfeld_moments_muB": [0.0], "moment_of_the_cell_muB": 0.0, "work_function_eV": 4.26}}, "free_atom's_unpaired_electrons": {"r²SCAN+rVV10": 6.0, "RPBE": 6.0, "PBEsol": 6.0}, "bulk_metal_cohesive_energy_eV": {"r²SCAN+rVV10": 8.35, "RPBE": 7.65, "PBEsol": 9.14}, "clean_slab_in_r²SCAN+rVV10": {"work_function_eV": 5.18}, "other_runs": "Those of the lone adatom, the clean slab and the other references are in this pair's record of two atoms, and each smaller cluster's in its own.", "notes_on_the_results": {"doubts": ["With 6 W a learned potential gave a lower structure that came too near its periodic image, such as an endless chain, so a larger cell may hold a lower and longer shape."]}, "run_times": ["relaxations with a learned potential, and not DFT, 5 runs (90 atoms): 1 to 29 s each on one shared H100.", "search for a cluster's structures on the learned potential PET-MAD-S v1.6.0 (90 atoms): 494 s on 8 vCPUs (Intel Xeon).", "search for a cluster's structures on the learned potential PET-OMat-S v1.0.0 (90 atoms): 306 s on 8 vCPUs (Intel Xeon).", "r²SCAN+rVV10 points of a first look at a cluster, in the DFT code, 8 runs (90 atoms): 226 to 409 s each on 8 vCPUs (AMD EPYC, AMD EPYC 9755, Intel Xeon).", "r²SCAN+rVV10 points of a first look at a cluster (first steps chosen on PET-OMat-S v1.0.0, corrected to them), in the DFT code, 4 runs (90 atoms): 507 to 784 s each on 8 vCPUs (AMD EPYC, Intel Xeon).", "r²SCAN+rVV10 points of a first look at a cluster (first steps chosen on PET-MAD-S v1.6.0, corrected to them), in the DFT code, 8 runs (90 atoms): 275 to 809 s each on 8 vCPUs (AMD EPYC, AMD EPYC 9755, Intel Xeon).", "r²SCAN+rVV10 points that relax a cluster, in the DFT code, 2 runs (90 atoms): 436 to 713 s each on 8 vCPUs (Intel Xeon).", "r²SCAN+rVV10 points that relax a cluster (first steps chosen on PET-OMat-S v1.0.0, corrected to them), in the DFT code, 3 runs (90 atoms): 233 to 658 s each on 8 vCPUs (AMD EPYC).", "r²SCAN+rVV10 points that relax a cluster, with the search for lower states, in the DFT code, 2 runs (90 atoms): 830 to 868 s each on 16 vCPUs (AMD EPYC).", "r²SCAN+rVV10 points that relax a cluster, with the search for lower states (first steps chosen on PET-OMat-S v1.0.0, corrected to them), in the DFT code (90 atoms): 1,135 s on 16 vCPUs (Intel Xeon).", "RPBE points that relax a cluster, with the search for lower states, in the DFT code, 2 runs (90 atoms): 1,513 to 1,611 s each on 16 vCPUs (Intel Xeon).", "PBEsol points that relax a cluster, with the search for lower states, in the DFT code, 2 runs (90 atoms): 672 to 1,062 s each on 16 vCPUs (Intel Xeon).", "r²SCAN+rVV10 single points of a cluster lifted off its slab, with the search for lower states, in the DFT code, 2 runs (6 atoms): 715 to 769 s each on 8 vCPUs (AMD EPYC 9755)."]}